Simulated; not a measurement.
{"material": "Fm-3m MgO(100) on P4₂/nmc ZrO₂(001)", "family": "junctions of semiconductors and insulators", "design": {"substrate": "ZrO2 P4_2/nmc", "film": "MgO", "fit": 1}, "method": "One abrupt interface between two stoichiometric slabs in vacuum, at 0 K, with the film strained to the substrate. Indices are on the axes of each space group's standard setting. Each crystal was relaxed beforehand in r²SCAN+rVV10 in VASP. The learned potential PET-MAD ranked its faces and endings, and with D3 chose the arrangement, and but for magnetic metals and some other magnets set the film's thinning and inner displacements and each slab's far face, which DFT holds as they are. r²SCAN+rVV10 in our DFT code (PAW, 480 eV, dipole correction) relaxed up to 6 Å on each side of the interface, and the same atoms of each slab alone, for up to three pairs of endings. The values are those of the pair with the highest work of separation less the cost of its two cuts, which is the potential's less what the bare slabs gain in DFT. Band edges are those of the unstrained bulk crystals in HSE06, plus any spin–orbit shift from r²SCAN in VASP, lined up by the atoms' potentials in each slab's middle, and followed to the interface along any field there.", "check_against_measurements": {"summary": "The valence offsets were compared with published measurements on 103 pairs, whatever face was measured, and the conduction offsets on 40, many of them derived from measured gaps. They were 0.91 and 0.93 eV off (root mean square). Half of the valence offsets were within 0.38 eV, but 19 missed by over 1 eV, and the worst by 3.9 eV. Sorted afterwards, those with a face that is said to be made neutral by a partly filled plane, or with a warning of a field, did no better than predicting no change, and those with a gap of over 6 eV were about 1.2 eV off. The work and the dipole are unchecked. About a fifth of the library was added after this comparison: most of its magnets, ordered alloys and semimetals, every crystal of over 24 atoms, and those with Pr, Nd or a noble gas.", "properties": {"valence offset": {"bar": "missed, with a mean error in a change of 0.92 eV, against a bar of 0.35 and 1.76 for predicting no change", "least_change_taken_as_resolved": "0.95 eV"}, "conduction offset": {"bar": "missed, with a mean error in a change of 0.70 eV, against a bar of 0.35 and 1.42 for predicting no change", "least_change_taken_as_resolved": "0.95 eV"}}}, "known_limit": "Our DFT code often warns that a k-mesh, which is shifted off Γ, lacks the crystal's symmetry. For 107 bulk crystals with that warning, the HSE06 gaps were within 0.1 eV of VASP's. Its effect on the slabs is untested.", "warnings": ["Nothing tests how far the two crystals would react in time, or whether this interface could be grown. Other faces, endings or oxygen contents can give very different values."], "substrate": {"formula": "ZrO2", "space_group": "P4_2/nmc", "lattice_lengths_A": [3.596, 3.596, 5.201], "face": "(001)", "cells_in_the_ending": 1, "outer_planes_before_relaxing": "O, Zr at 1.0 Å, O at 2.1 Å, O at 2.6 Å", "on_the_relaxed_bare_face": "each element's outermost atom lies at a depth of 0.0 Å for O and 0.9 Å for Zr", "hse06_gap_eV": 5.69, "r2scan_rvv10_gap_without_spin_orbit_coupling_eV": 4.58, "spin_orbit_coupling_included": true, "bare_ionisation_energy_eV": 8.9, "bare_electron_affinity_eV": 3.2}, "film": {"formula": "MgO", "space_group": "Fm-3m", "lattice_lengths_A": [4.185, 4.185, 4.185], "face": "(100)", "cells_in_the_ending": 1, "outer_planes_before_relaxing": "MgO, MgO at 2.1 Å", "on_the_relaxed_bare_face": "each element's outermost atom lies at a depth of 0.0 Å for O and 0.0 Å for Mg", "note": "The lattice lengths are the unstrained crystal's, and the bare levels the strained film's.", "hse06_gap_eV": 6.69, "r2scan_rvv10_gap_without_spin_orbit_coupling_eV": 5.78, "spin_orbit_coupling_included": false, "bare_ionisation_energy_eV": 6.12, "bare_electron_affinity_eV": -0.57}, "fit": "8 cells of MgO(100) on 5 of ZrO₂(001), with [010] along [120], in 64.7 Å² and 249 atoms; the film is strained by −3.9% and −3.9% in the plane and +2.5% along its normal", "values": {"valence_offset_eV": 2.06, "conduction_offset_eV": 3.06, "work_of_separation_J_per_m2": 0.56, "shortest_distance_across_A": 2.12, "interface_dipole_eV": -0.71, "alignment": "staggered (type II), with the lower conduction edge in ZrO₂ and the higher valence edge in MgO"}, "standard_errors": {}, "definitions": {"valence_offset_eV": "The film's valence edge less the substrate's.", "conduction_offset_eV": "The film's conduction edge less the substrate's.", "work_of_separation_J_per_m2": "The energy to part the interface into two relaxed slabs, with the film still strained.", "shortest_distance_across_A": "The shortest distance between an atom of the substrate and one of the film.", "interface_dipole_eV": "How far joining raises the film's levels against the substrate's, from where a common vacuum level puts them."}, "search": ["the learned potential PET-MAD, with D3's dispersion, relaxed 32 placings, and has a work of separation of 0.94 J/m² for this one", "ZrO₂ ends, before relaxing and in one cell of its face, in O, Zr at 1.0 Å, O at 2.1 Å, O at 2.6 Å", "MgO ends, before relaxing and in one cell of its face, in MgO, MgO at 2.1 Å"], "other_endings": [], "bonding": "shortest distance across 2.12 Å (O–Zr, the film's atom first); contacts within 1.17 times their covalent radii and 0.7 Å of both atoms' shortest: O–Zr 1.5 per nm² at 2.12 Å, Mg–O 3.1 per nm² at 2.15–2.17 Å, Mg–Zr 3.1 per nm² at 3.68–3.69 Å", "structure": {"cell_A": [[3.596, 7.192, 0.0], [-7.192, 3.596, 0.0], [0.0, 0.0, 50.4]], "symbols": "O Zr O O Zr O O Zr O O Zr O O Zr O O Zr O O Zr O O Zr O O Zr O O Zr O O Zr O O Zr O O Zr O O Zr O O Zr O O Zr O O Zr O O Zr O O Zr O O Zr O O Zr O O Zr O O Zr O O Zr O O Zr O O Zr O O Zr O O Zr O O Zr O O Zr O O Zr O O Zr O O Zr O O Zr O O Zr O Mg O Mg O Mg O Mg O Mg O Mg O Mg O Mg O Mg O Mg O Mg O Mg O Mg O Mg O Mg O Mg O Mg O Mg O Mg O Mg O Mg O Mg O Mg O Mg O Mg O Mg O Mg O Mg O Mg O Mg O Mg O Mg O Mg O Mg O Mg O Mg O Mg O Mg O Mg O Mg O Mg O Mg O Mg O Mg O Mg O Mg O Mg O Mg O Mg O Mg O Mg O Mg O Mg O Mg O Mg O Mg O Mg O Mg O Mg O Mg O Mg O Mg O Mg O Mg O Mg O Mg O Mg O Mg O Mg O Mg O Mg O Mg O", "substrate_atoms": 105, "positions_from_the_learned_potential_A": [[-1.82, 3.6, 6.58], [-1.81, 5.4, 7.53], [-3.61, 5.4, 8.47], [-1.81, 3.6, 9.2], [-3.61, 3.6, 10.17], [-3.6, 5.4, 11.18], [-1.8, 3.6, 11.78], [-1.8, 5.39, 12.79], [-3.6, 5.39, 13.83], [-1.8, 3.6, 14.35], [-3.6, 3.6, 15.39], [-3.6, 5.39, 16.43], [-1.8, 3.6, 16.95], [-1.8, 5.39, 17.99], [-3.6, 5.42, 19.05], [-1.82, 3.62, 19.63], [-3.6, 3.59, 20.59], [-3.79, 5.4, 21.62], [-2.09, 3.58, 22.39], [-1.92, 5.4, 23.22], [-3.7, 5.63, 24.24], [-1.82, 7.2, 6.58], [-1.81, 9.0, 7.53], [-3.61, 9.0, 8.47], [-1.81, 7.2, 9.2], [-3.61, 7.19, 10.17], [-3.6, 8.99, 11.18], [-1.8, 7.19, 11.78], [-1.8, 8.99, 12.79], [-3.6, 8.99, 13.83], [-1.8, 7.19, 14.35], [-3.6, 7.19, 15.39], [-3.6, 8.99, 16.43], [-1.8, 7.19, 16.95], [-1.8, 8.99, 17.99], [-3.59, 9.02, 19.06], [-1.82, 7.22, 19.62], [-3.6, 7.2, 20.59], [-3.83, 9.01, 21.61], [-2.04, 7.2, 22.35], [-1.95, 9.01, 23.22], [-3.86, 9.07, 24.23], [-5.41, 3.6, 6.58], [-5.41, 5.4, 7.53], [-0.02, 1.81, 8.47], [-5.41, 3.6, 9.2], [3.58, 7.19, 10.17], [-0.01, 1.8, 11.18], [-5.4, 3.6, 11.78], [-5.39, 5.39, 12.79], [0.0, 1.8, 13.83], [-5.39, 3.6, 14.35], [0.0, 0.0, 15.39], [0.0, 1.8, 16.43], [-5.39, 3.6, 16.95], [-5.39, 5.39, 17.99], [0.0, 1.83, 19.06], [-5.41, 3.63, 19.62], [0.0, 0.01, 20.59], [-0.28, 1.81, 21.62], [-5.64, 3.62, 22.35], [-5.44, 5.43, 23.22], [-0.01, 1.76, 24.25], [1.78, 3.6, 6.58], [1.78, 5.4, 7.53], [-0.02, 5.4, 8.47], [1.78, 3.6, 9.2], [-0.02, 3.6, 10.17], [-0.01, 5.4, 11.18], [1.8, 3.6, 11.78], [1.8, 5.39, 12.79], [0.0, 5.39, 13.83], [-5.39, 7.19, 14.35], [0.0, 3.6, 15.39], [0.0, 5.39, 16.43], [-5.39, 7.19, 16.95], [1.8, 5.39, 17.99], [0.0, 5.41, 19.05], [1.79, 3.62, 19.6], [0.01, 3.6, 20.57], [-0.24, 5.4, 21.62], [1.56, 3.59, 22.27], [1.63, 5.38, 23.2], [-0.17, 5.16, 24.23], [1.78, 7.2, 6.58], [-1.81, 1.8, 7.53], [-3.61, 1.81, 8.47], [1.78, 7.2, 9.2], [-0.02, 7.19, 10.17], [-0.01, 8.99, 11.18], [1.8, 7.19, 11.78], [-1.8, 1.8, 12.79], [-3.6, 1.8, 13.83], [1.8, 7.19, 14.35], [0.0, 7.19, 15.39], [-3.6, 1.8, 16.43], [1.8, 7.19, 16.95], [-1.8, 1.8, 17.99], [-3.59, 1.82, 19.04], [1.78, 7.22, 19.64], [-0.02, 7.21, 20.6], [-0.32, 9.0, 21.56], [1.49, 7.22, 22.39], [-1.83, 1.81, 23.28], [-0.15, 9.01, 24.12], [0.74, 1.81, 43.81], [-4.65, 4.51, 43.82], [-4.65, 4.51, 41.67], [0.74, 1.81, 41.65], [-2.85, 3.61, 39.53], [-4.65, 4.51, 39.51], [-4.65, 4.51, 37.38], [-3.75, 6.31, 37.38], [0.75, 1.81, 35.24], [-4.65, 4.51, 35.24], [-4.65, 4.51, 33.09], [-1.95, 9.9, 33.09], [0.75, 1.82, 30.91], [-4.65, 4.51, 30.98], [-4.67, 4.54, 28.76], [0.74, 1.83, 28.82], [0.67, 1.8, 26.46], [-4.69, 4.49, 26.65], [2.54, 5.41, 43.81], [-2.85, 8.1, 43.82], [-2.85, 8.1, 41.67], [2.54, 5.41, 41.65], [-1.05, 7.21, 39.53], [-2.85, 8.11, 39.51], [-2.85, 8.11, 37.38], [-1.95, 9.9, 37.38], [2.54, 5.41, 35.24], [-2.85, 8.11, 35.24], [-2.85, 8.11, 33.09], [-3.75, 6.31, 33.09], [2.54, 5.4, 30.91], [-2.85, 8.1, 30.98], [-2.87, 8.08, 28.77], [2.55, 5.39, 28.82], [2.61, 5.42, 26.46], [-2.81, 8.08, 26.65], [-1.96, 9.9, 43.81], [-0.16, 9.0, 43.82], [-0.16, 9.0, 41.67], [-1.95, 9.9, 41.65], [1.64, 8.1, 39.53], [-0.16, 9.0, 39.51], [-0.15, 9.0, 37.38], [-2.85, 3.61, 37.38], [-1.95, 9.9, 35.24], [-0.15, 9.0, 35.24], [-0.15, 9.0, 33.09], [-1.05, 7.21, 33.09], [-1.96, 9.91, 30.93], [-0.15, 9.0, 30.98], [-0.16, 9.0, 28.85], [-1.96, 9.9, 28.86], [-1.95, 9.9, 26.75], [-0.16, 9.0, 26.83], [-2.85, 3.61, 43.81], [-1.06, 2.71, 43.82], [-1.06, 2.71, 41.67], [-2.85, 3.61, 41.65], [0.74, 1.81, 39.53], [-1.05, 2.71, 39.51], [-1.05, 2.71, 37.38], [-0.15, 4.51, 37.38], [-2.85, 3.61, 35.24], [-1.05, 2.71, 35.24], [-1.05, 2.71, 33.09], [1.64, 8.11, 33.09], [-2.85, 3.62, 30.93], [-1.06, 2.71, 30.98], [-1.04, 2.74, 28.77], [-2.86, 3.63, 28.84], [-2.89, 3.61, 26.72], [-1.11, 2.73, 26.64], [-3.75, 6.31, 43.81], [-1.96, 5.41, 43.82], [-1.95, 5.41, 41.67], [-3.75, 6.31, 41.65], [-0.16, 4.51, 39.53], [-1.95, 5.41, 39.51], [-1.95, 5.41, 37.38], [-1.05, 7.21, 37.38], [-3.75, 6.31, 35.24], [-1.95, 5.41, 35.24], [-1.95, 5.41, 33.09], [-2.85, 3.61, 33.09], [-3.76, 6.31, 30.91], [-1.95, 5.41, 30.98], [-1.95, 5.41, 28.75], [-3.76, 6.31, 28.83], [-3.74, 6.27, 26.33], [-1.95, 5.41, 26.62], [-1.06, 7.21, 43.81], [0.74, 6.31, 43.82], [0.74, 6.31, 41.67], [-1.06, 7.21, 41.65], [2.54, 5.41, 39.53], [0.74, 6.31, 39.51], [0.75, 6.31, 37.38], [1.64, 8.11, 37.38], [-1.05, 7.21, 35.24], [0.75, 6.31, 35.24], [0.75, 6.31, 33.09], [-0.15, 4.51, 33.09], [-1.06, 7.2, 30.93], [0.75, 6.31, 30.98], [0.76, 6.27, 28.76], [-1.05, 7.19, 28.84], [-1.02, 7.21, 26.73], [0.78, 6.32, 26.65], [1.64, 8.1, 43.81], [3.44, 7.21, 43.82], [3.44, 7.21, 41.67], [1.64, 8.1, 41.65], [-1.95, 9.9, 39.53], [3.44, 7.21, 39.51], [3.44, 7.21, 37.38], [0.75, 1.81, 37.38], [1.64, 8.11, 35.24], [3.44, 7.21, 35.24], [3.44, 7.21, 33.09], [2.54, 5.41, 33.09], [1.65, 8.1, 30.93], [3.44, 7.21, 30.98], [3.44, 7.21, 28.79], [1.65, 8.11, 28.86], [1.63, 8.11, 26.76], [3.44, 7.21, 26.73], [-0.16, 4.51, 43.81], [1.64, 3.61, 43.82], [1.64, 3.61, 41.67], [-0.16, 4.51, 41.65], [-3.75, 6.31, 39.53], [1.64, 3.61, 39.51], [1.64, 3.61, 37.38], [2.54, 5.41, 37.38], [-0.15, 4.51, 35.24], [1.64, 3.61, 35.24], [1.64, 3.61, 33.09], [0.75, 1.81, 33.09], [-0.15, 4.51, 30.91], [1.64, 3.61, 31.0], [1.64, 3.61, 28.66], [-0.15, 4.51, 28.83], [-0.16, 4.55, 26.32], [1.64, 3.61, 26.46]], "relaxed_positions_A": [[-1.82, 3.6, 6.58], [-1.81, 5.4, 7.53], [-3.61, 5.4, 8.47], [-1.81, 3.6, 9.2], [-3.61, 3.6, 10.17], [-3.6, 5.4, 11.18], [-1.8, 3.6, 11.78], [-1.8, 5.39, 12.79], [-3.6, 5.39, 13.83], [-1.8, 3.6, 14.35], [-3.6, 3.6, 15.39], [-3.6, 5.39, 16.43], [-1.8, 3.6, 16.95], [-1.8, 5.39, 17.99], [-3.59, 5.4, 19.01], [-1.82, 3.6, 19.67], [-3.62, 3.62, 20.64], [-3.8, 5.39, 21.58], [-2.01, 3.71, 22.57], [-1.94, 5.4, 23.71], [-3.94, 5.74, 24.22], [-1.82, 7.2, 6.58], [-1.81, 9.0, 7.53], [-3.61, 9.0, 8.47], [-1.81, 7.2, 9.2], [-3.61, 7.19, 10.17], [-3.6, 8.99, 11.18], [-1.8, 7.19, 11.78], [-1.8, 8.99, 12.79], [-3.6, 8.99, 13.83], [-1.8, 7.19, 14.35], [-3.6, 7.19, 15.39], [-3.6, 8.99, 16.43], [-1.8, 7.19, 16.95], [-1.8, 8.99, 17.99], [-3.59, 9.02, 19.01], [-1.8, 7.18, 19.66], [-3.63, 7.14, 20.61], [-3.58, 8.96, 21.58], [-1.86, 7.08, 22.55], [-1.94, 8.97, 23.24], [-3.74, 9.06, 24.21], [-5.41, 3.6, 6.58], [-5.41, 5.4, 7.53], [-0.02, 1.81, 8.47], [-5.41, 3.6, 9.2], [3.58, 7.19, 10.17], [-0.01, 1.8, 11.18], [-5.4, 3.6, 11.78], [-5.39, 5.39, 12.79], [0.0, 1.8, 13.83], [-5.39, 3.6, 14.35], [0.0, 0.0, 15.39], [0.0, 1.8, 16.43], [-5.39, 3.6, 16.95], [-5.39, 5.39, 17.99], [-0.0, 1.79, 19.01], [-5.4, 3.61, 19.6], [-0.0, 0.01, 20.61], [-0.15, 1.86, 21.58], [-5.52, 3.59, 22.3], [-5.57, 5.43, 23.14], [-0.08, 1.75, 24.22], [1.78, 3.6, 6.58], [1.78, 5.4, 7.53], [-0.02, 5.4, 8.47], [1.78, 3.6, 9.2], [-0.02, 3.6, 10.17], [-0.01, 5.4, 11.18], [1.8, 3.6, 11.78], [1.8, 5.39, 12.79], [0.0, 5.39, 13.83], [-5.39, 7.19, 14.35], [0.0, 3.6, 15.39], [0.0, 5.39, 16.43], [-5.39, 7.19, 16.95], [1.8, 5.39, 17.99], [-0.01, 5.37, 19.0], [1.81, 3.6, 19.53], [0.04, 3.66, 20.57], [0.04, 5.41, 21.56], [1.72, 3.61, 22.14], [1.73, 5.37, 23.14], [0.09, 5.08, 24.2], [1.78, 7.2, 6.58], [-1.81, 1.8, 7.53], [-3.61, 1.81, 8.47], [1.78, 7.2, 9.2], [-0.02, 7.19, 10.17], [-0.01, 8.99, 11.18], [1.8, 7.19, 11.78], [-1.8, 1.8, 12.79], [-3.6, 1.8, 13.83], [1.8, 7.19, 14.35], [0.0, 7.19, 15.39], [-3.6, 1.8, 16.43], [1.8, 7.19, 16.95], [-1.8, 1.8, 17.99], [-3.6, 1.79, 19.0], [1.8, 7.18, 19.59], [0.02, 7.2, 20.62], [-0.07, 8.99, 21.59], [1.75, 7.21, 22.28], [-1.89, 1.83, 23.24], [-0.11, 8.96, 24.16], [0.75, 1.81, 43.88], [-4.65, 4.51, 43.88], [-4.65, 4.51, 41.74], [0.75, 1.81, 41.72], [-2.85, 3.61, 39.6], [-4.65, 4.51, 39.58], [-4.64, 4.51, 37.45], [-3.75, 6.31, 37.45], [0.75, 1.81, 35.3], [-4.64, 4.51, 35.3], [-4.64, 4.51, 33.16], [-1.95, 9.9, 33.16], [0.75, 1.82, 30.98], [-4.64, 4.51, 31.0], [-4.65, 4.54, 28.8], [0.75, 1.83, 28.82], [0.69, 1.8, 26.55], [-4.65, 4.49, 26.66], [2.54, 5.41, 43.88], [-2.85, 8.1, 43.88], [-2.85, 8.1, 41.74], [2.54, 5.41, 41.72], [-1.05, 7.2, 39.6], [-2.85, 8.1, 39.58], [-2.85, 8.1, 37.45], [-1.95, 9.9, 37.45], [2.55, 5.41, 35.3], [-2.85, 8.1, 35.3], [-2.85, 8.1, 33.16], [-3.75, 6.31, 33.16], [2.55, 5.4, 30.98], [-2.84, 8.1, 31.0], [-2.86, 8.07, 28.81], [2.55, 5.39, 28.82], [2.61, 5.41, 26.57], [-2.79, 8.04, 26.66], [-1.95, 9.9, 43.88], [-0.15, 9.0, 43.88], [-0.15, 9.0, 41.74], [-1.95, 9.9, 41.72], [1.65, 8.1, 39.6], [-0.15, 9.0, 39.58], [-0.15, 9.0, 37.45], [-2.85, 3.61, 37.45], [-1.95, 9.9, 35.3], [-0.15, 9.0, 35.3], [-0.15, 9.0, 33.16], [-1.05, 7.2, 33.16], [-1.95, 9.9, 31.0], [-0.15, 9.0, 31.0], [-0.15, 9.0, 28.89], [-1.95, 9.9, 28.88], [-1.95, 9.89, 26.8], [-0.15, 9.0, 26.85], [-2.85, 3.61, 43.88], [-1.05, 2.71, 43.88], [-1.05, 2.71, 41.74], [-2.85, 3.61, 41.72], [0.75, 1.81, 39.6], [-1.05, 2.71, 39.58], [-1.05, 2.71, 37.45], [-0.15, 4.51, 37.45], [-2.85, 3.61, 35.3], [-1.05, 2.71, 35.3], [-1.05, 2.71, 33.16], [1.65, 8.1, 33.16], [-2.85, 3.6, 31.02], [-1.05, 2.72, 31.0], [-1.03, 2.74, 28.81], [-2.84, 3.65, 28.82], [-2.89, 3.58, 26.71], [-1.1, 2.77, 26.64], [-3.75, 6.3, 43.88], [-1.95, 5.41, 43.88], [-1.95, 5.41, 41.74], [-3.75, 6.3, 41.72], [-0.15, 4.51, 39.6], [-1.95, 5.41, 39.58], [-1.95, 5.41, 37.45], [-1.05, 7.2, 37.45], [-3.75, 6.31, 35.3], [-1.95, 5.41, 35.3], [-1.95, 5.41, 33.16], [-2.85, 3.61, 33.16], [-3.76, 6.31, 31.01], [-1.95, 5.41, 31.03], [-1.95, 5.41, 29.02], [-3.72, 6.29, 28.82], [-3.8, 6.29, 26.29], [-1.94, 5.41, 25.83], [-1.05, 7.2, 43.88], [0.75, 6.3, 43.88], [0.75, 6.3, 41.74], [-1.05, 7.2, 41.72], [2.55, 5.41, 39.6], [0.75, 6.31, 39.58], [0.75, 6.31, 37.45], [1.65, 8.1, 37.45], [-1.05, 7.2, 35.3], [0.75, 6.31, 35.3], [0.75, 6.31, 33.16], [-0.15, 4.51, 33.16], [-1.04, 7.21, 31.02], [0.75, 6.3, 31.0], [0.76, 6.28, 28.81], [-1.06, 7.16, 28.83], [-1.0, 7.23, 26.71], [0.76, 6.32, 26.67], [1.64, 8.1, 43.88], [3.44, 7.2, 43.88], [3.44, 7.2, 41.74], [1.65, 8.1, 41.72], [-1.95, 9.9, 39.6], [3.44, 7.2, 39.58], [3.45, 7.2, 37.45], [0.75, 1.81, 37.45], [1.65, 8.1, 35.3], [3.45, 7.2, 35.3], [3.45, 7.2, 33.16], [2.55, 5.41, 33.16], [1.66, 8.1, 31.0], [3.45, 7.2, 31.0], [3.45, 7.21, 28.84], [1.65, 8.11, 28.88], [1.65, 8.11, 26.8], [3.45, 7.2, 26.75], [-0.15, 4.51, 43.88], [1.65, 3.61, 43.88], [1.65, 3.61, 41.74], [-0.15, 4.51, 41.72], [-3.75, 6.31, 39.6], [1.65, 3.61, 39.58], [1.65, 3.61, 37.45], [2.55, 5.41, 37.45], [-0.15, 4.51, 35.3], [1.65, 3.61, 35.3], [1.65, 3.61, 33.16], [0.75, 1.81, 33.16], [-0.13, 4.5, 31.01], [1.65, 3.61, 31.0], [1.65, 3.61, 28.73], [-0.17, 4.52, 28.82], [-0.08, 4.53, 26.29], [1.65, 3.61, 26.52]], "largest_force_eV_per_A": 0.071}, "run_times": ["structure search with the learned potential PET-MAD and D3 (249 atoms): 528 s on 16 vCPUs (AMD EPYC).", "r²SCAN+rVV10 potentials and edges of a bulk crystal in our DFT code, 2 runs (2 to 6 atoms): 4 to 6 s each on 16 vCPUs (AMD EPYC, Intel Xeon).", "HSE06 band edges of a bulk crystal in our DFT code, 2 runs (2 to 6 atoms): 4 to 6 s each on 16 vCPUs (AMD EPYC).", "r²SCAN+rVV10 relaxation of a slab in our DFT code, 3 runs (105 to 249 atoms): 44 to 896 s each on 16 vCPUs (AMD EPYC).", "r²SCAN+rVV10 single point of a slab in our DFT code, 3 runs (105 to 249 atoms): 76 to 547 s each on 16 vCPUs (AMD EPYC, Intel Xeon)."]}